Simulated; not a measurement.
{"formula": "Y2MnC2", "space_group": "Pnma", "property": "orbital make-up of the electronic states", "method": {"name": "r²SCAN, with Löwdin's projections of the states", "program": "our DFT code", "known_error": "In our tests on 61 crystals, our DFT code and VASP agreed within 0.05 eV on a centre and 1 point on a share nine times in ten, but another choice of orbitals often changes a share by 10 to 60% of itself, and typically moves a centre by 0.1 eV, or by 0.3 for an early metal's d and 0.7 for a metal's p."}, "notes": ["Our DFT code projects the states on free atoms' orbitals, made orthogonal by Löwdin's method, and our own script averages over energy, so counts and shares are approximate.", "A shell's centre is the mean energy of the middle 80% of its filled states, over all its element's atoms, and its marks are the means around their 10% and 90% points. Its count includes its share of the bonds, so a formally empty shell has one too.", "Energies are from the Fermi level, and states are counted down to −12 eV, or −17 for Y 4d and C 2p. A shell may have gaps between its marks, so its centre is a mean and needn't be a level. Weight in a distant band can pull a mark far out, and the centre too.", "Densities of states are of both spins, and are converged to about 5%, except beside narrow peaks and in dips. Those at the Fermi level are averaged over about 0.1 eV, so beside a steep edge they take in its tail.", "The rest of the states lies in shells that aren't named, such as most elements' outer s, or in no orbital, as between the atoms. Most metals' empty p shells aren't projected on, so their neighbours' counts and shares take in part of that weight.", "The d shell of Y is wide enough to take in part of the neighbours' states, so its weight in the filled states and at the Fermi level can be too high.", "The remaining notes are on the crystal's structure and ground state.", "r²SCAN can give a metal moments that are too large, or that the real one lacks, and can choose the wrong order."], "values": {"filled_shells": {"Y 4d": {"electrons_per_atom": 2.0, "centre_eV": null, "lower_mark_eV": null, "upper_mark_eV": -0.6}, "Mn 3d": {"electrons_per_atom": 5.7, "centre_eV": -2.52, "lower_mark_eV": -4.9, "upper_mark_eV": -0.7}, "C 2p": {"electrons_per_atom": 3.3, "centre_eV": -3.09, "lower_mark_eV": -4.5, "upper_mark_eV": -1.6}}, "states_at_the_fermi_level_per_eV_per_atom": 0.25, "mean_states_per_eV_per_atom_in_ranges_from_the_fermi_level": {"−1.5 to 0 eV": 0.48, "−0.3 to 0 eV": 0.27, "0 to 0.3 eV": 0.28, "0 to 1.5 eV": 0.58}, "shares_at_the_fermi_level_percent": {"Y 4d": 48, "Mn 3d": 30, "C 2p": 15, "the rest": 7}, "states_at_the_fermi_level_per_eV_per_atom_of_its_element": {"Y 4d": 0.29, "Mn 3d": 0.37, "C 2p": 0.094}}, "structure": {"cell": {"a": 6.333, "b": 5.039, "c": 9.783}, "sites": [["Y", "4c", 0.0299, 0.25, 0.217], ["Y", "4c", 0.1844, 0.25, 0.5559], ["Mn", "4c", 0.2293, 0.25, 0.8561], ["C", "4c", 0.3044, 0.25, 0.033], ["C", "4c", 0.4638, 0.25, 0.7399]], "relaxed_in": "r²SCAN", "starting_structure": "a guess, made by putting other elements into another crystal's structure, and relaxing or resizing it with learned potentials"}, "ground_state": {"method": "r²SCAN", "program": "our DFT code", "energy_above_hull_meV_per_atom": 24, "magnetic_order": "antiferromagnetic"}, "notes_on_the_results": {"notes": ["Part of Y 4d lies far down, among the s bands, which pull its lower mark down to −8.8 eV, and can pull its centre too, which comes out at −2.82 eV, so neither is given as a value.", "Within 1.5 eV of the Fermi level the density of states, per eV and atom and averaged over about 0.1 eV, is highest (0.86) at +0.55 eV. Within 1.5 eV of the Fermi level it is lowest (0.25) at the Fermi level."]}, "run_times": {"this_property": ["Our DFT code, r²SCAN single point with density of states (20 atoms, 168 k-points, 1,001-point k-mesh for the density of states, spin-polarised): 4.1 min on 16 vCPUs (AMD EPYC)."]}}